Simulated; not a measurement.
{"formula": "Sb4S3", "space_group": "R-3m", "property": "phonon spectrum", "method": {"name": "harmonic phonons by finite displacements in r²SCAN+rVV10", "program": "Our DFT code for the forces and phonopy 4.13 for the interpolation, with our own scripts for the force constants and sums", "known_error": "In our tests of r²SCAN, 11 of 136 crystals with a measured structure had an imaginary mode, and in 7 crystals whose lowest mode was at 20i to 73i cm⁻¹, VASP's lay within 9 cm⁻¹ of it."}, "notes": ["The force constants are from frozen waves at 4 distinct wavevectors, on a superlattice that is at least 8 Å across.", "The electrons are smeared by 0.15 eV, which weakens any anomaly that comes from the Fermi surface.", "The zone's boundary is listed only where a wave doubles the cell.", "In a metal an imaginary mode can depend on the functional: in our test on a compound without moments, one of about 70i cm⁻¹ in r²SCAN was a real 75 in PBEsol.", "The k-points can move a metal's low modes far: in our tests a denser mesh raised one by half in one metal, and made a large imaginary one real in another.", "The dispersion's lines are in the reciprocal axes of the conventional cell, and run from Γ up to the wave that doubles the primitive cell. A point with * is interpolated, which is least sure for the lowest branches, and can make a real mode imaginary. On a superlattice under 10 Å across, a low mode with * can be off by half or more, as one was in our test of HfVGe.", "A negative frequency is an imaginary one.", "Wavevectors q are in the reciprocal axes of the conventional cell.", "The values leave out spin–orbit coupling."], "caution": "Some of these results are doubtful; see the notes after them.", "values": {"has_imaginary_modes": true, "most_imaginary_frequency_cm-1": -96, "most_imaginary_at": "q = (1/2, 0, 1/2)", "highest_frequency_cm-1": 267, "optical_frequencies_at_gamma_cm-1": [11, 11, 14, 14, 26, 27, 33, 33, 39, 47, 47, 47, 47, 56, 56, 78, 78, 93, 98, 164, 164, 168, 168, 176, 176, 183, 183, 200, 203, 215, 215, 217, 217, 227, 243, 243, 246, 265, 267], "frequencies_at_zone_boundary_cm-1": {"q = (1/2, 0, 1/2)": [-96, -93, -61, -47, 46, 49, 57, 59, 60, 62, 66, 66, 71, 72, 73, 77, 87, 94, 125, 126, 133, 134, 135, 143, 162, 162, 164, 168, 170, 171, 176, 176, 184, 185, 201, 203, 204, 208, 228, 229, 235, 241], "q = (0, 1/2, 1)": [-96, -94, -62, -46, 46, 49, 57, 59, 60, 62, 66, 66, 71, 71, 73, 77, 87, 94, 125, 125, 133, 134, 135, 143, 162, 163, 164, 167, 171, 172, 176, 176, 184, 185, 201, 203, 204, 208, 228, 229, 235, 241], "q = (0, 0, 3/2)": [9, 9, 9, 9, 14, 15, 15, 15, 31, 31, 34, 38, 47, 47, 47, 47, 56, 56, 78, 78, 93, 98, 163, 163, 168, 168, 176, 176, 182, 182, 200, 203, 215, 215, 217, 217, 231, 241, 243, 246, 265, 267]}, "dispersion_cm-1": {"(ζ, 0, 0)": {"ζ = 0": [0, 0, 0, 11, 11, 14, 14, 26, 27, 33, 33, 39, 47, 47, 47, 47, 56, 56, 78, 78, 93, 98, 163, 163, 168, 168, 176, 176, 183, 183, 200, 203, 215, 215, 217, 217, 227, 243, 243, 246, 265, 267], "ζ = 1/2*": [-96, -93, -61, -47, 46, 49, 57, 59, 60, 62, 66, 66, 71, 72, 73, 77, 87, 94, 125, 126, 133, 134, 135, 143, 162, 163, 164, 168, 170, 171, 176, 176, 184, 185, 201, 203, 204, 208, 228, 229, 235, 241], "ζ = 3/4*": [9, 19, 27, 29, 36, 38, 39, 42, 43, 45, 58, 60, 68, 70, 81, 83, 113, 113, 129, 138, 148, 149, 153, 155, 160, 163, 164, 166, 171, 174, 176, 178, 187, 189, 189, 191, 211, 214, 225, 229, 241, 245], "ζ = 3/2": [-96, -93, -61, -47, 46, 49, 57, 59, 60, 62, 66, 66, 71, 72, 73, 77, 87, 94, 125, 126, 133, 134, 135, 143, 162, 162, 164, 168, 170, 171, 176, 176, 184, 185, 201, 203, 204, 208, 228, 229, 235, 241]}, "(ζ, ζ, 0)": {"ζ = 0": [0, 0, 0, 11, 11, 14, 14, 26, 27, 33, 33, 39, 47, 47, 47, 47, 56, 56, 78, 78, 93, 98, 163, 163, 168, 168, 176, 176, 183, 183, 200, 203, 215, 215, 217, 217, 227, 243, 243, 246, 265, 267], "ζ = 1/3*": [47, 47, 52, 53, 53, 54, 54, 55, 77, 77, 81, 81, 89, 89, 94, 94, 111, 111, 136, 140, 140, 142, 142, 150, 169, 169, 170, 170, 171, 172, 172, 173, 173, 173, 174, 176, 180, 181, 197, 197, 215, 215], "ζ = 1/2": [-96, -93, -61, -47, 46, 49, 57, 59, 60, 62, 66, 66, 71, 72, 73, 77, 87, 94, 125, 126, 133, 134, 135, 143, 162, 162, 164, 168, 170, 171, 176, 176, 184, 185, 201, 203, 204, 208, 228, 229, 235, 241]}, "(0, 0, ζ)": {"ζ = 0": [0, 0, 0, 11, 11, 14, 14, 26, 27, 33, 33, 39, 47, 47, 47, 47, 56, 56, 78, 78, 93, 98, 163, 163, 168, 168, 176, 176, 183, 183, 200, 203, 215, 215, 217, 217, 227, 243, 243, 246, 265, 267], "ζ = 3/4*": [6, 6, 7, 11, 11, 15, 15, 21, 31, 32, 32, 39, 47, 47, 47, 47, 56, 56, 78, 78, 93, 98, 163, 163, 168, 168, 176, 176, 183, 183, 200, 203, 215, 215, 217, 217, 229, 242, 243, 246, 265, 267], "ζ = 3/2": [9, 9, 9, 9, 14, 15, 15, 15, 31, 31, 34, 38, 47, 47, 47, 47, 56, 56, 78, 78, 93, 98, 163, 163, 168, 168, 176, 176, 182, 182, 200, 203, 215, 215, 217, 217, 231, 241, 243, 246, 265, 267]}}, "density_of_states": {"bin_width_cm-1": 20, "percent_of_modes": [2, 7, 11, 12, 5, 3, 9, 5, 19, 11, 5, 7, 1, 0], "percent_imaginary": 3.6}, "mean_frequency_cm-1": null, "zero_point_energy_meV_per_atom": null, "vibrational_entropy_J_per_K_mol_atoms": null, "isochoric_heat_capacity_J_per_K_mol_atoms": null}, "structure": {"cell": {"a": 4.022, "c": 79.321}, "sites": [["Sb", "6c", 0, 0, 0.0342], ["Sb", "6c", 0, 0, 0.1834], ["Sb", "6c", 0, 0, 0.2554], ["Sb", "6c", 0, 0, 0.4627], ["S", "6c", 0, 0, 0.0954], ["S", "6c", 0, 0, 0.3161], ["S", "6c", 0, 0, 0.3898]], "relaxed_in": "r²SCAN+rVV10", "starting_structure": "a guess, made by putting other elements into another crystal's structure, and relaxing or resizing it with learned potentials"}, "ground_state": {"method": "r²SCAN+rVV10", "program": "our DFT code", "energy_above_hull_meV_per_atom": 77, "magnetic_order": "none"}, "notes_on_the_results": {"notes": ["The imaginary modes weren't calculated again with more k-points, although too few can make one where the bands are steep.", "There are imaginary modes at 2 of the 4 wavevectors that were calculated. The lowest calculated mode is 96i cm⁻¹ at q = (1/2, 0, 1/2). It has 67% of its kinetic energy on S and 33% on Sb. S moves furthest. So the crystal, as calculated, would distort at 0 K, unless zero-point motion prevents it. Heat can make such a structure stable, which harmonic phonons can't show.", "The sums over the modes don't count as values, since they need every mode to be real. With every imaginary mode, which is 3.6% of all, taken as a real one of the same size, the sums over the zone give a mean frequency of 127 cm⁻¹, a zero-point energy of 23.7 meV per atom, and at 298 K an entropy of 42.5 and a heat capacity of 24.0 J/(K·mol of atoms).", "The remaining notes are on the crystal's structure and ground state.", "Learned potentials relaxed some other structures of this formula and put them higher, and DFT didn't calculate them, so one may still be lower."]}, "run_times": {"this_property": ["Our DFT code, r²SCAN+rVV10 single point, 50 runs: from 12 s (14 atoms, 200 k-points) to 2.1 min (28 atoms, 100 k-points) on 16 vCPUs (AMD EPYC), summing to 50 min.", "phonopy, phonon spectrum and thermal properties from given force constants (14 atoms): 3 s on 4 vCPUs (AMD EPYC).", "phonopy, phonon density of states from given force constants (14 atoms): 3 s on 4 vCPUs (AMD EPYC).", "phonopy, phonon dispersion from given force constants (14 atoms): 2 s on 4 vCPUs (AMD EPYC).", "Together these used 13 vCPU-hours."]}}